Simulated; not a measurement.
{"property": "nucleation of a metal on a surface: a small cluster, flat against heaped", "metal": "Cu", "atoms": 3, "substrate": "Si(100)-(2×1), with one H on each dimer atom", "series": ["Cu clusters on Si(100)-(2×1), with one H on each dimer atom, by the number of atoms", "Clusters of 3 atoms on Si(100)-(2×1), with one H on each dimer atom, by the metal", "Clusters of 3 Cu atoms, by the substrate"], "slab": "The slab was cut from the bulk crystal, with 7 atomic layers and an H-capped back. The lowest 2 layers and their H are held. Its cell has 80 atoms. This is the flat monohydride, whereas a wafer that was last cleaned in HF is rougher and richer in H.", "method": "Plane-wave PAW DFT, with a dipole correction, a 2×2 k-mesh shifted off Γ and 0.03 eV of Gaussian smearing, from which the energies are extrapolated to none. r²SCAN+rVV10 (cutoff 510 eV) chose the structures. PBEsol (510 eV) and rev-vdW-DF2 (510 eV) relaxed those again wherever they give a value, with no wider search. All are on r²SCAN+rVV10's lattice. In the DFT code each final energy had a search for lower electronic states with collinear spins, which doesn't try every magnetic order. There is no spin–orbit, zero-point or thermal term, and no vibrations were calculated. The free atom is in each method's lowest state, which needn't be the real atom's.", "search": "The learned potentials PET-MAD-S v1.6.0 and PET-OMat-S v1.0.0 (with D3) and a third one relaxed 454 random, grown and altered starts, some of them as deep as the lone adatom, and any that split or came within 4.3 Å of its periodic image was dropped. r²SCAN+rVV10 at 450 eV on a 1×1 k-mesh shifted off Γ began to relax 37 of their low structures, and went on with 12, of which 7 had the full settings. A potential also chose some of the relaxations' steps, but every structure here ends on DFT's own forces (at most 0.06 eV/Å, or 0.08 in the other relaxed methods).", "definitions": "A cluster is heaped if an atom sits on top of others, or stands over 1.2 Å above one and clearly further from the slab, so an upright one counts. Any other is called flat, and can be tilted, puckered or even three-dimensional. Either may be a saddle. One under which a bond of the slab has parted counts apart, as reacted. Reactions, alloying and defects weren't searched for. But for their difference, the energies are of the lower of flat and heaped, and a positive binding is a gain.", "known_errors": "This method missed our own marks against measurements. In r²SCAN+rVV10, dimers' binding on metals had a median error of 47% (0.09 eV; always guessing the measured median gives 34%), too strong in 6 of 14, with the right sign in 10 of 11 changes over 0.1 eV. Lone atoms' binding, nearly all on metals, had a median error of 26% (0.53 eV; always guessing the measured median gives 15%), too strong in 21 of 26, with the right sign in 48 of 62 changes over 0.1 eV. Whether the flat cluster of six is the lower gave the observed wetting in 50 of 59 pairs, and wrongly said 'wets' in 9 and 'does not wet' in 0, while guessing that metals alone are wetted gets 50. No nitride, silica or passivated face was among these. A search of twice the effort from another seed, on 25 random pairs of this sort, ended over 0.1 eV lower for 8 of 129 structures and as much higher for 1 (by at most 1.2 eV, or 11% of that one's binding against free atoms). It found 6 forms that the first hadn't, and missed 3. With a denser mesh (and a metal one layer thicker) or a wider sheet, the binding per atom of 12 clusters of four against free atoms moved by at most 0.09 eV (2%). Heaped less flat moved by at most 0.11 eV (10% of its mean size), but for one case whose new search missed the lowest heap, by 2.0 eV.", "doubts": ["Some of these results are doubtful; see the notes after them."], "note": "Its flat form's atoms differ in height by 1.3 Å, so that form isn't a level layer.", "energies_eV": {"heaped less flat, for the whole cluster (positive if flat is lower)": {"r²SCAN+rVV10": 0.56, "PBEsol": 0.58, "rev-vdW-DF2": 0.44}, "binding per atom, against lone adatoms": {"r²SCAN+rVV10": 0.41, "PBEsol": 0.29, "rev-vdW-DF2": 0.44}, "binding of the last atom, against a lone adatom": {"r²SCAN+rVV10": 0.62, "PBEsol": 0.56, "rev-vdW-DF2": 0.52}, "energy per atom over the bulk metal": {"r²SCAN+rVV10": 1.49, "PBEsol": 1.26, "rev-vdW-DF2": 1.37}, "binding per atom, against free atoms": {"r²SCAN+rVV10": 2.65, "PBEsol": 2.82, "rev-vdW-DF2": 2.23}}, "agreement_on_the_sign": {"heaped less flat, for the whole cluster (positive if flat is lower)": "all 3 methods agree", "binding per atom, against lone adatoms": "all 3 methods agree"}, "reacted_over_the_lowest_intact_in_r²SCAN+rVV10_eV": -0.58, "structures_in_r²SCAN+rVV10": {"surface_cell_ang": [[10.87, 0.0], [0.0, 10.87]], "flat": {"shape": "planar", "raised_atoms": 0, "distances_between_neighbours_ang": [2.34, 2.36, 2.36], "each_atom's_nearest_in_the_slab_ang": ["H 1.68, Si 2.32, Si 2.45", "H 1.68, Si 2.32, Si 2.45", "Si 2.40, Si 2.41, Si 2.41"], "heights_over_the_clean_slab's_highest_atom_but_H_ang": [1.01, 1.01, -0.28], "largest_move_of_a_slab_atom_but_H_ang": 0.18, "bader_charge_e": 0.08, "atoms'_Hirshfeld_moments_muB": [0.0, 0.0, -0.1], "moment_of_the_cell_muB": -0.9, "highest_filled_and_lowest_empty_level_on_the_mesh_from_the_vacuum_eV": [-3.61, -3.56], "binding_within_the_cluster_lifted_off_and_frozen_eV": 3.91, "binding_of_that_frozen_cluster_to_the_slab_eV": 4.04, "distance_to_its_periodic_image_ang": 9.0, "atoms_from_its_middle_ang": ["Cu 1.20 -0.45 0.43", "Cu -0.45 1.20 0.43", "Cu -0.75 -0.75 -0.86"], "nearest_slab_atoms_ang": ["H 2.82 -0.35 0.88", "H -0.35 2.82 0.88", "Si 3.26 -0.69 -0.63", "Si -0.69 3.26 -0.63", "Si -0.16 -0.16 -3.11", "Si 1.33 -1.54 -1.77", "Si -1.54 1.33 -1.77", "Si 0.38 -3.36 -0.56", "Si -3.36 0.38 -0.56", "H 0.05 -3.08 0.87", "H -3.08 0.05 0.87"]}, "heaped": {"shape": "planar", "raised_atoms": 1, "distances_between_neighbours_ang": [2.28, 2.35, 2.37], "each_atom's_nearest_in_the_slab_ang": ["H 1.70, Si 2.35, Si 2.45", "Si 2.25, Si 2.40, Si 2.55", "H 1.62, Si 2.31"], "heights_over_the_clean_slab's_highest_atom_but_H_ang": [0.96, -0.23, 1.43], "largest_move_of_a_slab_atom_but_H_ang": 0.17, "bader_charge_e": -0.04, "atoms'_Hirshfeld_moments_muB": [0.1, 0.1, 0.1], "moment_of_the_cell_muB": 1.0, "highest_filled_and_lowest_empty_level_on_the_mesh_from_the_vacuum_eV": [-3.6, -3.5], "binding_within_the_cluster_lifted_off_and_frozen_eV": 3.95, "binding_of_that_frozen_cluster_to_the_slab_eV": 3.43, "distance_to_its_periodic_image_ang": 8.9, "atoms_from_its_middle_ang": ["Cu -0.61 -1.21 0.24", "Cu -0.44 0.84 -0.95", "Cu 1.05 0.38 0.71"], "nearest_slab_atoms_ang": ["H 2.57 -0.20 0.85", "H -0.75 -2.85 0.68", "Si -2.38 1.44 -1.91", "Si 2.59 -0.56 -0.74", "Si -0.28 -3.31 -0.77", "Si -0.77 0.05 -3.19", "Si 0.65 -1.39 -1.85", "Si -1.31 3.22 -0.67", "H -1.04 3.06 0.79"]}, "reacted": {"shape": "planar", "distances_between_neighbours_ang": [2.39, 2.5, 2.67], "each_atom's_nearest_in_the_slab_ang": ["Si 2.38, Si 2.41, Si 2.43, Si 2.53, Si 2.64", "H 1.61, H 1.73, Si 2.30, Si 2.44", "H 1.63, Si 2.30, Si 2.45, Si 2.58"], "heights_over_the_clean_slab's_highest_atom_but_H_ang": [-0.84, 0.8, 1.02], "slab_bonds_parted": {"H–Si": 1}, "largest_move_of_a_slab_atom_but_H_ang": 0.29, "bader_charge_e": 0.36, "atoms'_Hirshfeld_moments_muB": [0.2, 0.1, 0.1], "moment_of_the_cell_muB": 1.0, "highest_filled_and_lowest_empty_level_on_the_mesh_from_the_vacuum_eV": [-4.12, -3.89], "distance_to_its_periodic_image_ang": 8.9, "atoms_from_its_middle_ang": ["Cu 0.50 0.85 -1.17", "Cu 0.79 -1.01 0.48", "Cu -1.29 0.16 0.69"], "nearest_slab_atoms_ang": ["H -0.54 -1.10 1.39", "H 2.40 -1.11 1.08", "H -3.00 -0.57 1.06", "Si -1.01 2.32 -0.05", "Si 2.88 -1.45 -0.39", "Si 0.79 3.22 -1.45", "Si -1.86 0.56 -1.66", "Si 0.96 -2.36 -1.54", "Si 2.26 1.76 -2.73", "Si -3.58 -0.38 -0.36", "Si -0.45 -0.96 -2.85", "H -0.32 -3.84 1.08", "Si 0.95 0.41 -4.20", "Si 3.78 0.37 -1.55", "Si 0.08 -4.19 -0.32"]}}, "lone_adatom": {"binding_against_the_free_atom_eV": {"r²SCAN+rVV10": 2.24, "PBEsol": 2.53, "rev-vdW-DF2": 1.79}, "in_r²SCAN+rVV10": {"each_atom's_nearest_in_the_slab_ang": ["Si 2.39, Si 2.39, Si 2.43, Si 2.43, Si 2.43, Si 2.67"], "heights_over_the_clean_slab's_highest_atom_but_H_ang": [-1.26], "largest_move_of_a_slab_atom_but_H_ang": 0.06, "bader_charge_e": -0.05, "atoms'_Hirshfeld_moments_muB": [0.2], "moment_of_the_cell_muB": 1.0, "highest_filled_and_lowest_empty_level_on_the_mesh_from_the_vacuum_eV": [-3.79, -3.64]}}, "free_atom's_unpaired_electrons": {"r²SCAN+rVV10": 1.0, "PBEsol": 1.0, "rev-vdW-DF2": 1.0, "HSE06+D3(BJ)": 1.0}, "bulk_metal_cohesive_energy_eV": {"r²SCAN+rVV10": 4.14, "PBEsol": 4.08, "rev-vdW-DF2": 3.6}, "clean_slab_in_r²SCAN+rVV10": {"band_edges_from_the_vacuum_on_a_2x2_mesh_through_Gamma_eV": [-5.19, -3.77]}, "other_runs": "Those of the lone adatom, the clean slab and the other references are in this pair's record of two atoms, and each smaller cluster's in its own.", "notes_on_the_results": {"doubts": ["The lone adatom lies 1.3 Å below the slab's highest atom but H, and so in the surface or a hollow of it.", "An atom of the heaped cluster of 2 lies 1.2 Å below the slab's highest atom but H, and so in the surface or a hollow of it.", "In r²SCAN+rVV10 the lone adatom has sunk into the surface, while 2 of the 3 atoms of the cluster that the energies use lie over 1.5 Å higher. So its bindings against lone adatoms include the cost of bringing those up, and don't say how atoms bind when they meet on top of the surface.", "With 3 Cu a reacted structure lies lower in r²SCAN+rVV10, so the intact ones that the energies use are only metastable."]}, "run_times": ["relaxations with a learned potential, and not DFT, 4 runs (83 atoms): 1 to 21 s each on one shared H100.", "search for a cluster's structures on the learned potential PET-MAD-S v1.6.0 (83 atoms): 650 s on 8 vCPUs (AMD EPYC).", "search for a cluster's structures on the learned potential PET-OMat-S v1.0.0 (83 atoms): 284 s on 8 vCPUs (AMD EPYC).", "r²SCAN+rVV10 points of a first look at a cluster, in the DFT code, 12 runs (83 atoms): 51 to 155 s each on 8 vCPUs (AMD EPYC, Intel Xeon).", "r²SCAN+rVV10 points of a first look at a cluster (first steps chosen on PET-MAD-S v1.6.0, corrected to them), in the DFT code, 8 runs (83 atoms): 148 to 321 s each on 8 vCPUs (AMD EPYC, Intel Xeon).", "r²SCAN+rVV10 points of a first look at a cluster (first steps chosen on PET-OMat-S v1.0.0, corrected to them), in the DFT code, 11 runs (83 atoms): 73 to 336 s each on 8 vCPUs (AMD EPYC, Intel Xeon).", "r²SCAN+rVV10 points that relax a cluster (first steps chosen on PET-OMat-S v1.0.0, corrected to them), in the DFT code, 2 runs (83 atoms): 52 to 71 s each on 8 vCPUs (AMD EPYC, Intel Xeon).", "r²SCAN+rVV10 points that relax a cluster, in the DFT code, 6 runs (83 atoms): 62 to 324 s each on 8 vCPUs (AMD EPYC, Intel Xeon).", "r²SCAN+rVV10 points that relax a cluster, with the search for lower states (first steps chosen on PET-OMat-S v1.0.0, corrected to them), in the DFT code, 2 runs (83 atoms): 198 to 513 s each on 16 vCPUs (AMD EPYC, Intel Xeon).", "r²SCAN+rVV10 points that relax a cluster, with the search for lower states, in the DFT code, 4 runs (83 atoms): 205 to 547 s each on 16 vCPUs (AMD EPYC, Intel Xeon).", "r²SCAN+rVV10 points that relax a cluster, with the search for lower states (first steps chosen on PET-MAD-S v1.6.0, corrected to them), in the DFT code (83 atoms): 337 s on 16 vCPUs (AMD EPYC).", "search for a cluster's structures at the lone adatom's depth, on the learned potential PET-MAD-S v1.6.0, 2 runs (83 atoms): 101 to 135 s each on 16 vCPUs (AMD EPYC, Intel Xeon).", "search for a cluster's structures at the lone adatom's depth, on the learned potential PET-OMat-S v1.0.0, 2 runs (83 atoms): 81 to 89 s each on 16 vCPUs (Intel Xeon).", "r²SCAN+rVV10 points of a first look at a cluster (first steps chosen on PET-MAD-S v1.6.0, corrected to them), in the DFT code, 4 runs (83 atoms): 18 to 34 s each on one H100.", "r²SCAN+rVV10 points of a first look at a cluster (first steps chosen on PET-OMat-S v1.0.0, corrected to them), in the DFT code (83 atoms): 18 s on one H100.", "r²SCAN+rVV10 points that relax a cluster (first steps chosen on PET-MAD-S v1.6.0, corrected to them), in the DFT code (83 atoms): 33 s on one H100.", "PBEsol points that relax a cluster, with the search for lower states (first steps chosen on PET-OMat-S v1.0.0, corrected to them), in the DFT code (83 atoms): 100 s on 16 vCPUs (AMD EPYC).", "rev-vdW-DF2 points that relax a cluster, with the search for lower states (first steps chosen on PET-OMat-S v1.0.0, corrected to them), in the DFT code (83 atoms): 118 s on 16 vCPUs (AMD EPYC).", "r²SCAN+rVV10 single points of a cluster lifted off its slab, with the search for lower states, in the DFT code, 2 runs (3 atoms): 148 to 225 s each on 8 vCPUs (Intel Xeon).", "PBEsol points that relax a cluster, with the search for lower states, in the DFT code (83 atoms): 476 s on 16 vCPUs (Intel Xeon).", "rev-vdW-DF2 points that relax a cluster, with the search for lower states, in the DFT code (83 atoms): 190 s on 16 vCPUs (AMD EPYC).", "r²SCAN+rVV10 points that relax a cluster, with the search for lower states, in the DFT code, 2 runs (83 atoms): 23 to 26 s each on one H100."]}